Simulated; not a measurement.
{"series": "Wet etching by peracetic acid with HF, as an oxidant, with 3 further water molecules: MH with three M′H₃ groups, one of which leaves", "what_changes": "the elements M and M′", "about": "These values are gathered from the members' own records, and the series may have further members that aren't given here. A pair of members is compared in the methods that have both. The methods disagree on it if two put it in opposite orders, each by more than any stated margin, and it's otherwise too close to tell if one is within that margin. Signs are counted likewise. A percentage is null where the mean size is within the margin. Agreement between methods doesn't show that they're right.", "quantities": [{"quantity": "the free-energy barrier at 25 °C, in kJ/mol, as the largest rise from the separate reactants, their complex or an intermediate", "methods_and_checks": ["Each cluster is a free molecule, whose name gives the bond that breaks after a dash, or as atoms 1 and 2 of its SMILES, and one step's rate isn't a film's etch rate. The functionals' values are def2-TZVPD single points by PySCF 2.15.1, in SMD water unless another continuum is named, on B3LYP-D4's structures, which a learned potential proposed, and with B3LYP-D4's vibrations. Any CCSD(T) is Psi4 1.11's DLPNO, with MP2's correction to the basis limit and ωB97M-V's solvation. The separate reactants are the cluster alone, and the etchant with its waters, each at 1 mol/L but for water, which is pure. Every method's barrier is along the path whose top is the lowest found by ωB97M-V, though it may start from a minimum beside that path, and every method's highest free energy is on that same path, which needn't be the lowest by the other methods. These calculations missed their check against measurements. ωB97M-V's barriers are 13 kJ/mol (17%) off on average for molecules in water, and order 49 of 53 clearly different pairs rightly, but its differences are about as far off as the measured ones are large. Against films' etch rates it's 27 kJ/mol (30%) off for Si, Ge and their compounds, and 44 (54%) too low for metals' oxides. It orders only 24 of 35 clear pairs of films rightly, and wrongly makes nitride faster than silica in dilute HF, and Ge slower than Si in H₂O₂.", "In our oxidations by peroxides, ωB97M-V is on average 14 kJ/mol (about 12% of the barrier) above CCSD(T) at 100 highest saddles whose O–O is over 1.7 Å, by up to 49, but on average level with it at 292 shorter ones. So a barrier with a long O–O is probably too high, and its choice between two mechanisms with unlike O–O lengths is unreliable.", "The products' complex is the lowest oxidised form that was found, which may lie further steps beyond the last saddle.", "The etchant's parts start together, and the cost of bringing them together from a dilute bath is left out."], "members": [{"member": "SiH(SiH₃)₂–SiH₃", "note": "Oxidation in one step. Its zero leaves out the coming together of C₂H₄O₃ and HF from a dilute bath, whose free energy is +7 kJ/mol by ωB97M-V at 1 mol/L, from three waters round each.", "ωB97M-V": 119.1, "PBE0-D3(BJ)": 108.1, "r²SCAN-D4": 81.5, "LC-ωPBE-D3(BJ)": 137.1, "ωB97M-V in C-PCM": 123.5}, {"member": "SiH(GeH₃)₂–GeH₃", "note": "Oxidation in one step. Its zero leaves out the coming together of C₂H₄O₃ and HF from a dilute bath, whose free energy is +7 kJ/mol by ωB97M-V at 1 mol/L, from three waters round each.", "ωB97M-V": 121.5, "PBE0-D3(BJ)": 107.0, "r²SCAN-D4": 78.7, "LC-ωPBE-D3(BJ)": 142.5, "ωB97M-V in C-PCM": 129.9}, {"member": "GeH(SiH₃)₂–SiH₃", "note": "Oxidation in one step. Its zero leaves out the coming together of C₂H₄O₃ and HF from a dilute bath, whose free energy is +7 kJ/mol by ωB97M-V at 1 mol/L, from three waters round each.", "ωB97M-V": 118.4, "PBE0-D3(BJ)": 103.7, "r²SCAN-D4": 79.2, "LC-ωPBE-D3(BJ)": 132.6, "ωB97M-V in C-PCM": 128.5}, {"member": "GeH(GeH₃)₂–GeH₃", "note": "Oxidation in one step. Its zero leaves out the coming together of C₂H₄O₃ and HF from a dilute bath, whose free energy is +7 kJ/mol by ωB97M-V at 1 mol/L, from three waters round each. Its record lists a doubt.", "ωB97M-V": 146.5, "PBE0-D3(BJ)": 126.9, "r²SCAN-D4": 95.1, "LC-ωPBE-D3(BJ)": 169.0, "ωB97M-V in C-PCM": 159.6}], "agreement": {"margin": 4.0, "all methods": {"on_each_member's_sign": {"agree": 4, "disagree": 0}, "on_each_pair's_order": {"agree": 3, "disagree": 1, "too_close_to_tell": 2}}, "PBE0-D3(BJ) against ωB97M-V": {"on_each_member's_sign": {"agree": 4, "disagree": 0}, "on_each_pair's_order": {"agree": 3, "disagree": 0, "too_close_to_tell": 3}, "mean_difference": -14.9, "mean_absolute_difference_as_percent_of_the_mean_size": 11.8, "mean_absolute_difference_in_changes_between_members_as_percent_of_their_mean_size": 30.0}, "r²SCAN-D4 against ωB97M-V": {"on_each_member's_sign": {"agree": 4, "disagree": 0}, "on_each_pair's_order": {"agree": 3, "disagree": 0, "too_close_to_tell": 3}, "mean_difference": -42.8, "mean_absolute_difference_as_percent_of_the_mean_size": 33.8, "mean_absolute_difference_in_changes_between_members_as_percent_of_their_mean_size": 51.9}, "LC-ωPBE-D3(BJ) against ωB97M-V": {"on_each_member's_sign": {"agree": 4, "disagree": 0}, "on_each_pair's_order": {"agree": 3, "disagree": 0, "too_close_to_tell": 3}, "mean_difference": 18.9, "mean_absolute_difference_as_percent_of_the_mean_size": 15.0, "mean_absolute_difference_in_changes_between_members_as_percent_of_their_mean_size": 32.2}, "ωB97M-V in C-PCM against ωB97M-V": {"on_each_member's_sign": {"agree": 4, "disagree": 0}, "on_each_pair's_order": {"agree": 3, "disagree": 0, "too_close_to_tell": 3}, "mean_difference": 9.0, "mean_absolute_difference_as_percent_of_the_mean_size": 7.1, "mean_absolute_difference_in_changes_between_members_as_percent_of_their_mean_size": 32.1}}}, {"quantity": "the path's highest free energy above the separate reactants at 25 °C, in kJ/mol", "methods_and_checks": ["Each cluster is a free molecule, whose name gives the bond that breaks after a dash, or as atoms 1 and 2 of its SMILES, and one step's rate isn't a film's etch rate. The functionals' values are def2-TZVPD single points by PySCF 2.15.1, in SMD water unless another continuum is named, on B3LYP-D4's structures, which a learned potential proposed, and with B3LYP-D4's vibrations. Any CCSD(T) is Psi4 1.11's DLPNO, with MP2's correction to the basis limit and ωB97M-V's solvation. The separate reactants are the cluster alone, and the etchant with its waters, each at 1 mol/L but for water, which is pure. Every method's barrier is along the path whose top is the lowest found by ωB97M-V, though it may start from a minimum beside that path, and every method's highest free energy is on that same path, which needn't be the lowest by the other methods. These calculations missed their check against measurements. ωB97M-V's barriers are 13 kJ/mol (17%) off on average for molecules in water, and order 49 of 53 clearly different pairs rightly, but its differences are about as far off as the measured ones are large. Against films' etch rates it's 27 kJ/mol (30%) off for Si, Ge and their compounds, and 44 (54%) too low for metals' oxides. It orders only 24 of 35 clear pairs of films rightly, and wrongly makes nitride faster than silica in dilute HF, and Ge slower than Si in H₂O₂.", "In our oxidations by peroxides, ωB97M-V is on average 14 kJ/mol (about 12% of the barrier) above CCSD(T) at 100 highest saddles whose O–O is over 1.7 Å, by up to 49, but on average level with it at 292 shorter ones. So a barrier with a long O–O is probably too high, and its choice between two mechanisms with unlike O–O lengths is unreliable.", "The products' complex is the lowest oxidised form that was found, which may lie further steps beyond the last saddle.", "The etchant's parts start together, and the cost of bringing them together from a dilute bath is left out."], "members": [{"member": "SiH(SiH₃)₂–SiH₃", "ωB97M-V": 119.1, "PBE0-D3(BJ)": 108.1, "r²SCAN-D4": 81.5, "LC-ωPBE-D3(BJ)": 137.1, "ωB97M-V in C-PCM": 123.5}, {"member": "SiH(GeH₃)₂–GeH₃", "ωB97M-V": 121.5, "PBE0-D3(BJ)": 107.0, "r²SCAN-D4": 78.7, "LC-ωPBE-D3(BJ)": 142.5, "ωB97M-V in C-PCM": 129.9}, {"member": "GeH(SiH₃)₂–SiH₃", "ωB97M-V": 118.4, "PBE0-D3(BJ)": 103.7, "r²SCAN-D4": 79.2, "LC-ωPBE-D3(BJ)": 132.6, "ωB97M-V in C-PCM": 128.5}, {"member": "GeH(GeH₃)₂–GeH₃", "ωB97M-V": 146.5, "PBE0-D3(BJ)": 126.9, "r²SCAN-D4": 95.1, "LC-ωPBE-D3(BJ)": 169.0, "ωB97M-V in C-PCM": 159.6}], "agreement": {"margin": 4.0, "all methods": {"on_each_member's_sign": {"agree": 4, "disagree": 0}, "on_each_pair's_order": {"agree": 3, "disagree": 1, "too_close_to_tell": 2}}, "PBE0-D3(BJ) against ωB97M-V": {"on_each_member's_sign": {"agree": 4, "disagree": 0}, "on_each_pair's_order": {"agree": 3, "disagree": 0, "too_close_to_tell": 3}, "mean_difference": -14.9, "mean_absolute_difference_as_percent_of_the_mean_size": 11.8, "mean_absolute_difference_in_changes_between_members_as_percent_of_their_mean_size": 30.0}, "r²SCAN-D4 against ωB97M-V": {"on_each_member's_sign": {"agree": 4, "disagree": 0}, "on_each_pair's_order": {"agree": 3, "disagree": 0, "too_close_to_tell": 3}, "mean_difference": -42.8, "mean_absolute_difference_as_percent_of_the_mean_size": 33.8, "mean_absolute_difference_in_changes_between_members_as_percent_of_their_mean_size": 51.9}, "LC-ωPBE-D3(BJ) against ωB97M-V": {"on_each_member's_sign": {"agree": 4, "disagree": 0}, "on_each_pair's_order": {"agree": 3, "disagree": 0, "too_close_to_tell": 3}, "mean_difference": 18.9, "mean_absolute_difference_as_percent_of_the_mean_size": 15.0, "mean_absolute_difference_in_changes_between_members_as_percent_of_their_mean_size": 32.2}, "ωB97M-V in C-PCM against ωB97M-V": {"on_each_member's_sign": {"agree": 4, "disagree": 0}, "on_each_pair's_order": {"agree": 3, "disagree": 0, "too_close_to_tell": 3}, "mean_difference": 9.0, "mean_absolute_difference_as_percent_of_the_mean_size": 7.1, "mean_absolute_difference_in_changes_between_members_as_percent_of_their_mean_size": 32.1}}}]}